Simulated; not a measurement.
{"series": "Rh in conducting borides, oxides and phosphides, on a non-metal's site", "what_changes": "the host", "about": "These values are gathered from the members' own records, and the series may have further members that aren't given here. A pair of members is compared in the methods that have both. The methods disagree on it if two put it in opposite orders, each by more than any stated margin, and it's otherwise too close to tell if one is within that margin. Signs are counted likewise. A percentage is null where the mean size is within the margin. Agreement between methods doesn't show that they're right.", "quantities": [{"quantity": "the solution energy from the guest's element, with the replaced atom going to its own pure element, in eV", "methods_and_checks": [{"for": ["TiB₂ (B site)", "ZrB₂ (B site)", "NbB₂ (B site)", "MoP (P site)", "HfB₂ (B site)", "TaB₂ (B site)", "IrO₂ (O site)"], "about": "Calculated in the DFT code at 0 K, at r²SCAN's structures, which began from a learned potential's search. The other methods are single points. These solution energies haven't been checked against measurements."}, {"for": ["RuO₂ (O site)"], "about": "The other methods are single points. These solution energies haven't been checked against measurements."}], "members": [{"member": "TiB₂ (B site)", "note": "Its own record lists a doubt.", "r²SCAN": 5.79, "PBEsol": 6.0, "RPBE": 5.61, "optB86b-vdW": 5.84}, {"member": "ZrB₂ (B site)", "note": "Its own record lists a doubt.", "r²SCAN": 4.07, "PBEsol": 4.31, "RPBE": 4.07, "optB86b-vdW": 4.23}, {"member": "NbB₂ (B site)", "note": "Its own record lists a doubt.", "r²SCAN": 1.58, "PBEsol": 1.88, "RPBE": 1.69, "optB86b-vdW": 1.78}, {"member": "MoP (P site)", "r²SCAN": 3.6, "PBEsol": 3.71, "RPBE": 3.29, "optB86b-vdW": 3.48}, {"member": "RuO₂ (O site)"}, {"member": "HfB₂ (B site)", "note": "Its own record lists a doubt.", "r²SCAN": 4.36, "PBEsol": 4.56, "RPBE": 4.2, "optB86b-vdW": 4.45}, {"member": "TaB₂ (B site)", "note": "Its own record lists a doubt.", "r²SCAN": 1.11, "PBEsol": 1.4, "RPBE": 1.12, "optB86b-vdW": 1.29}, {"member": "IrO₂ (O site)", "r²SCAN": 6.39, "PBEsol": 6.52, "RPBE": 5.65, "optB86b-vdW": 6.4}]}]}